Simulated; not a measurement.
{"formula": "RaSnS2", "space_group": "P2_1/c", "property": "Bader charges", "method": {"name": "r²SCAN+rVV10, with Bader's analysis of the density", "program": "our DFT code", "known_error": "In our tests on over 100 crystals, our DFT code's and VASP's mean charges of an element differed by 0.01 e in the median, and by about 0.3 e at most, in perchlorates, where our DFT code's match a calculation with all the electrons."}, "notes": ["Sites are numbered by element in the order of the structure's list, and are given only where an element's atoms differ by 0.05 e or more.", "A Bader charge is not an oxidation state: in a salt it's usually smaller, and in an alloy it also counts how the atoms share the space.", "Our own script averages the atoms' charges, and gives any maximum of the density on a bond between two like atoms of a non-metal or metalloid to those atoms.", "The values leave out spin–orbit coupling.", "The remaining notes are on the crystal's structure and ground state.", "Nearly all the compounds of Ra from which the hull is built are copies of like elements' compounds, so a missing competing phase is likelier than usual.", "The gap in r²SCAN+rVV10 is typically 20 to 30% too narrow, by our tests."], "values": {"mean_charges_e": {"Ra": 1.52, "Sn": 0.89, "S": -1.21}, "charges_of_unlike_sites_e": {"S1": -1.27, "S2": -1.14}, "mean_basin_volumes_Å3": {"Ra": 30.9, "Sn": 27.9, "S": 31.8}}, "structure": {"cell": {"a": 6.184, "b": 12.432, "c": 6.422, "beta": 97.46}, "sites": [["Ra", "4e", 0.0659, 0.1185, 0.2585], ["Sn", "4e", 0.4506, 0.6335, 0.6975], ["S", "4e", 0.1404, 0.1252, 0.7662], ["S", "4e", 0.4159, 0.6655, 0.0927]], "relaxed_in": "r²SCAN+rVV10", "starting_structure": "a guess, made by putting other elements into another crystal's structure, with its cell estimated from like compounds, by learned potentials and a fit to DFT's volumes"}, "ground_state": {"method": "r²SCAN+rVV10", "program": "our DFT code", "energy_above_hull_meV_per_atom": 0, "magnetic_order": "none"}, "run_times": {"this_property": ["Our DFT code, r²SCAN+rVV10 single point with Bader charges (16 atoms, 84 k-points): 27 s on 16 vCPUs (Intel Xeon)."]}}